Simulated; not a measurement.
{"material": "Fd-3m Lu₂Ti₂O₇(110) on Pnnm FeSe₂(010)", "family": "junctions of semiconductors and insulators", "design": {"substrate": "FeSe2", "film": "Lu2Ti2O7", "fit": 1}, "method": "One abrupt interface between two stoichiometric slabs in vacuum, at 0 K, with the film strained to the substrate. Indices are on the axes of each space group's standard setting. Each crystal was relaxed beforehand in r²SCAN+rVV10 in VASP. The learned potential PET-MAD ranked its faces and endings, and with D3 chose the arrangement, and but for magnetic metals and some other magnets set the film's thinning and inner displacements and each slab's far face, which DFT holds as they are. r²SCAN+rVV10 in our DFT code (PAW, 480 eV, dipole correction) relaxed up to 6 Å on each side of the interface, and the same atoms of each slab alone, for up to three pairs of endings. The values are those of the pair with the highest work of separation less the cost of its two cuts, which is the potential's less what the bare slabs gain in DFT. Band edges are those of the unstrained bulk crystals in HSE06, plus any spin–orbit shift, lined up by the atoms' potentials in each slab's middle, and followed to the interface along any field there. The spin–orbit shifts of FeSe₂ and Lu₂Ti₂O₇ are from r²SCAN in VASP.", "check_against_measurements": {"summary": "The valence offsets were compared with published measurements on 103 pairs, whatever face was measured, and the conduction offsets on 40, many of them derived from measured gaps. They were 0.91 and 0.93 eV off (root mean square). Half of the valence offsets were within 0.38 eV, but 19 missed by over 1 eV, and the worst by 3.9 eV. Sorted afterwards, those with a face that is said to be made neutral by a partly filled plane, or with a warning of a field, did no better than predicting no change, and those with a gap of over 6 eV were about 1.2 eV off. The work and the dipole are unchecked. About a fifth of the library was added after this comparison: most of its magnets, ordered alloys and semimetals, every crystal of over 24 atoms, and those with Pr, Nd or a noble gas.", "properties": {"valence offset": {"bar": "missed, with a mean error in a change of 0.92 eV, against a bar of 0.35 and 1.76 for predicting no change", "least_change_taken_as_resolved": "0.95 eV"}, "conduction offset": {"bar": "missed, with a mean error in a change of 0.70 eV, against a bar of 0.35 and 1.42 for predicting no change", "least_change_taken_as_resolved": "0.95 eV"}}}, "known_limit": "Where our DFT code holds a lanthanide's 4f shell in the core, it uses pslibrary's PAW files with an added f projector. That projector was set by agreement with VASP, so a repeat in VASP isn't wholly independent. Our DFT code often warns that a k-mesh, which is shifted off Γ, lacks the crystal's symmetry. For 107 bulk crystals with that warning, the HSE06 gaps were within 0.1 eV of VASP's. Its effect on the slabs is untested.", "warnings": ["The 4f electrons of Lu are held in the core, as for a trivalent atom, by pslibrary's PAW files with an added f projector that was set by agreement with VASP.", "Nothing tests how far the two crystals would react in time, or whether this interface could be grown. Other faces, endings or oxygen contents can give very different values."], "caution": "Some of these results are doubtful; see the notes after them.", "substrate": {"formula": "FeSe2", "space_group": "Pnnm", "lattice_lengths_A": [4.77, 5.745, 3.572], "face": "(010)", "cells_in_the_ending": 1, "outer_planes_before_relaxing": "Se, Fe at 0.8 Å, Se at 1.5 Å, Se at 2.9 Å", "on_the_relaxed_bare_face": "each element's outermost atom lies at a depth of 0.0 Å for Se and 0.9 Å for Fe", "hse06_gap_eV": 1.55, "r2scan_rvv10_gap_without_spin_orbit_coupling_eV": 0.79, "spin_orbit_coupling_included": true, "bare_ionisation_energy_eV": 5.54, "bare_electron_affinity_eV": 3.98}, "film": {"formula": "Lu2Ti2O7", "space_group": "Fd-3m", "lattice_lengths_A": [9.937, 9.937, 9.937], "face": "(110)", "cells_in_the_ending": 1, "outer_planes_before_relaxing": "LuTiO₂, O₂ at 0.6 Å, Lu₂Ti₂O₆ at 2.0 Å (the cut goes through a plane of Lu₂Ti₂O₄, and leaves it partly filled, with LuTiO₂)", "on_the_relaxed_bare_face": "each element's outermost atom lies at a depth of 0.0 Å for O, 0.2 Å for Ti and 0.3 Å for Lu", "note": "The lattice lengths are the unstrained crystal's, and the bare levels the strained film's.", "hse06_gap_eV": 4.27, "r2scan_rvv10_gap_without_spin_orbit_coupling_eV": 3.05, "spin_orbit_coupling_included": true, "bare_ionisation_energy_eV": 7.0, "bare_electron_affinity_eV": 2.73}, "fit": "1 cell of Lu₂Ti₂O₇(110) on 4 of FeSe₂(010), with [1-10] along [001], in 68.2 Å² and 228 atoms; the film is strained by +1.7% and −4.0% in the plane and +1.0% along its normal", "values": {"valence_offset_eV": -2.34, "conduction_offset_eV": 0.38, "work_of_separation_J_per_m2": 0.76, "shortest_distance_across_A": 2.1, "interface_dipole_eV": -0.88, "alignment": "straddling (type I), with the lower conduction edge in FeSe₂ and the higher valence edge in FeSe₂"}, "standard_errors": {}, "definitions": {"valence_offset_eV": "The film's valence edge less the substrate's.", "conduction_offset_eV": "The film's conduction edge less the substrate's.", "work_of_separation_J_per_m2": "The energy to part the interface into two relaxed slabs, with the film still strained.", "shortest_distance_across_A": "The shortest distance between an atom of the substrate and one of the film.", "interface_dipole_eV": "How far joining raises the film's levels against the substrate's, from where a common vacuum level puts them."}, "search": ["the learned potential PET-MAD, with D3's dispersion, relaxed 32 placings, and has a work of separation of 0.73 J/m² for this one", "FeSe₂ ends, before relaxing and in one cell of its face, in Se, Fe at 0.8 Å, Se at 1.5 Å, Se at 2.9 Å", "Lu₂Ti₂O₇ ends, before relaxing and in one cell of its face, in LuTiO₂, O₂ at 0.6 Å, Lu₂Ti₂O₆ at 2.0 Å (the cut goes through a plane of Lu₂Ti₂O₄, and leaves it partly filled, with LuTiO₂)"], "other_endings": [], "bonding": "shortest distance across 2.10 Å (O–Fe, the film's atom first); contacts within 1.17 times their covalent radii and 0.7 Å of both atoms' shortest: O–Fe 2.9 per nm² at 2.10 Å, Lu–Se 2.9 per nm² at 2.72–3.30 Å, Ti–Se 2.9 per nm² at 2.82–3.18 Å", "structure": {"cell_A": [[7.143, 0.0, 0.0], [0.0, 9.541, 0.0], [0.0, 0.0, 60.48]], "symbols": "Se Fe Se Se Fe Se Se Fe Se Se Fe Se Se Fe Se Se Fe Se Se Fe Se Se Fe Se Se Fe Se Se Fe Se Se Fe Se Se Fe Se Se Fe Se Se Fe Se Se Fe Se Se Fe Se Se Fe Se Se Fe Se Se Fe Se Se Fe Se Se Fe Se Se Fe Se Se Fe Se Se Fe Se Se Fe Se Se Fe Se Se Fe Se Se Fe Se Se Fe Se Se Fe Se Se Fe Se Se Fe Se O O Lu Ti O O Lu Lu Ti Ti O O O O O O O O O O Lu Lu Ti Ti O O O O Lu Lu Ti Ti O O O O O O O O O O Lu Lu Ti Ti O O O O Lu Lu Ti Ti O O O O O O O O O O Lu Lu Ti Ti O O O O Lu Lu Ti Ti O O O O O O O O O O Lu Lu Ti Ti O O O O Lu Lu Ti Ti O O O O O O O O O O Lu Lu Ti Ti O O O O Lu Lu Ti Ti O O O O O O O O Lu Ti O O", "substrate_atoms": 96, "positions_from_the_learned_potential_A": [[7.14, 3.74, 7.75], [1.78, 2.48, 8.65], [7.14, 1.02, 9.23], [1.78, 3.42, 10.66], [7.14, 9.53, 11.42], [1.78, 1.37, 12.16], [0.0, 3.75, 13.53], [1.79, 2.39, 14.28], [0.0, 1.02, 15.03], [1.79, 3.4, 16.41], [0.0, 0.0, 17.16], [1.79, 1.37, 17.91], [0.0, 3.75, 19.28], [1.79, 2.39, 20.03], [0.0, 1.02, 20.78], [1.79, 3.4, 22.15], [0.0, 0.0, 22.9], [1.79, 1.37, 23.65], [0.0, 3.73, 25.0], [1.79, 2.35, 25.76], [0.01, 1.01, 26.55], [1.79, 3.36, 27.88], [7.12, 0.12, 28.73], [1.79, 1.51, 29.48], [7.14, 8.51, 7.75], [1.78, 7.25, 8.65], [7.14, 5.79, 9.23], [1.78, 8.19, 10.66], [7.14, 4.76, 11.42], [1.78, 6.14, 12.16], [0.0, 8.52, 13.53], [1.79, 7.16, 14.28], [0.0, 5.79, 15.03], [1.79, 8.17, 16.41], [0.0, 4.77, 17.16], [1.79, 6.14, 17.91], [0.0, 8.52, 19.28], [1.79, 7.16, 20.03], [0.0, 5.79, 20.78], [1.79, 8.17, 22.15], [0.0, 4.77, 22.9], [1.79, 6.14, 23.65], [0.01, 8.54, 25.04], [1.79, 7.16, 25.79], [0.0, 5.8, 26.48], [1.79, 8.21, 28.05], [7.14, 4.8, 28.45], [1.79, 5.95, 29.28], [3.57, 3.74, 7.75], [5.36, 2.48, 8.65], [3.57, 1.02, 9.23], [5.36, 3.42, 10.66], [3.57, 9.53, 11.42], [5.36, 1.37, 12.16], [3.57, 3.75, 13.53], [5.36, 2.39, 14.28], [3.57, 1.02, 15.03], [5.36, 3.4, 16.41], [3.57, 0.0, 17.16], [5.36, 1.37, 17.91], [3.57, 3.75, 19.28], [5.36, 2.39, 20.03], [3.57, 1.02, 20.78], [5.36, 3.4, 22.15], [3.57, 0.0, 22.9], [5.36, 1.37, 23.65], [3.57, 3.73, 25.0], [5.36, 2.36, 25.75], [3.58, 1.01, 26.55], [5.36, 3.4, 27.85], [3.6, 0.13, 28.74], [5.37, 1.6, 29.45], [3.57, 8.51, 7.75], [5.36, 7.25, 8.65], [3.57, 5.79, 9.23], [5.36, 8.19, 10.66], [3.57, 4.76, 11.42], [5.36, 6.14, 12.16], [3.57, 8.52, 13.53], [5.36, 7.16, 14.28], [3.57, 5.79, 15.03], [5.36, 8.17, 16.41], [3.57, 4.77, 17.16], [5.36, 6.14, 17.91], [3.57, 8.52, 19.28], [5.36, 7.16, 20.03], [3.57, 5.79, 20.78], [5.36, 8.17, 22.15], [3.57, 4.77, 22.9], [5.36, 6.14, 23.65], [3.57, 8.54, 25.04], [5.36, 7.17, 25.77], [3.57, 5.8, 26.48], [5.36, 8.21, 27.97], [3.59, 4.8, 28.45], [5.36, 6.05, 29.29], [0.2, 4.47, 52.72], [3.39, 4.48, 52.73], [5.37, 3.02, 52.41], [1.8, 3.5, 52.44], [3.23, 2.0, 52.29], [0.37, 2.0, 52.29], [3.58, 5.54, 50.76], [0.01, 5.53, 50.76], [3.5, 0.94, 50.79], [0.09, 0.94, 50.78], [5.37, 4.15, 50.7], [1.8, 6.66, 50.76], [1.8, 0.09, 50.84], [5.37, 1.07, 51.22], [1.8, 3.93, 50.7], [5.37, 6.96, 50.89], [3.41, 2.03, 49.34], [3.86, 9.1, 49.4], [6.88, 9.09, 49.41], [0.18, 2.03, 49.33], [1.8, 8.04, 49.22], [5.37, 3.35, 48.77], [1.8, 3.22, 48.86], [5.37, 7.89, 49.31], [0.34, 4.36, 48.62], [6.8, 6.73, 48.69], [3.93, 6.74, 48.69], [3.26, 4.36, 48.62], [7.1, 0.68, 47.23], [3.64, 0.68, 47.23], [0.03, 5.67, 47.19], [3.58, 5.67, 47.19], [1.8, 9.11, 47.27], [5.37, 1.96, 47.17], [5.37, 4.81, 47.16], [1.8, 6.35, 47.19], [5.37, 8.73, 47.23], [1.79, 2.34, 47.24], [6.87, 6.79, 45.71], [0.3, 4.4, 45.71], [3.3, 4.4, 45.71], [3.86, 6.79, 45.71], [5.37, 3.21, 45.43], [1.79, 7.99, 45.43], [5.37, 7.98, 45.43], [1.8, 3.21, 45.43], [3.87, 9.17, 45.15], [3.3, 2.02, 45.15], [0.29, 2.02, 45.15], [6.87, 9.17, 45.15], [3.58, 5.6, 43.66], [0.01, 5.59, 43.66], [3.58, 0.83, 43.65], [0.01, 0.83, 43.65], [5.37, 4.41, 43.66], [1.8, 6.79, 43.65], [1.8, 0.07, 43.65], [5.37, 1.58, 43.66], [1.8, 3.96, 43.66], [5.37, 7.22, 43.65], [3.3, 2.02, 42.16], [3.87, 9.17, 42.16], [6.87, 9.17, 42.16], [0.29, 2.02, 42.16], [1.8, 7.98, 41.88], [5.37, 3.22, 41.88], [1.8, 3.21, 41.88], [5.37, 7.98, 41.88], [0.3, 4.4, 41.6], [6.87, 6.79, 41.6], [3.86, 6.79, 41.6], [3.3, 4.4, 41.6], [0.01, 0.83, 40.11], [3.58, 0.82, 40.11], [0.01, 5.6, 40.1], [3.58, 5.6, 40.1], [1.8, 9.18, 40.11], [5.37, 2.01, 40.1], [5.37, 4.85, 40.1], [1.8, 6.35, 40.11], [5.37, 8.73, 40.11], [1.8, 2.45, 40.1], [6.87, 6.79, 38.61], [0.3, 4.4, 38.61], [3.3, 4.4, 38.61], [3.86, 6.79, 38.61], [5.37, 3.21, 38.33], [1.79, 7.99, 38.33], [5.37, 7.98, 38.33], [1.8, 3.21, 38.33], [3.87, 9.17, 38.05], [3.3, 2.02, 38.05], [0.29, 2.02, 38.05], [6.87, 9.17, 38.05], [3.52, 5.47, 36.57], [0.07, 5.46, 36.57], [3.6, 0.89, 36.58], [0.0, 0.89, 36.59], [5.37, 4.37, 36.53], [1.8, 6.75, 36.59], [1.8, 0.04, 36.58], [5.37, 1.6, 36.55], [1.8, 3.94, 36.54], [5.36, 7.18, 36.5], [3.22, 1.94, 35.05], [3.92, 9.15, 35.09], [6.81, 9.15, 35.09], [0.37, 1.94, 35.05], [1.8, 8.12, 34.97], [5.37, 3.25, 34.62], [1.8, 3.13, 34.49], [5.37, 8.0, 34.86], [0.26, 4.31, 34.46], [7.0, 6.8, 34.49], [3.73, 6.8, 34.49], [3.33, 4.31, 34.46], [0.01, 0.81, 33.06], [3.58, 0.81, 33.02], [7.09, 5.67, 33.08], [3.65, 5.67, 33.07], [1.79, 8.98, 33.03], [5.37, 1.92, 33.01], [5.37, 4.85, 32.94], [1.8, 5.72, 32.61], [5.37, 8.77, 32.95], [1.8, 2.25, 32.88], [6.83, 6.86, 31.71], [3.9, 6.86, 31.7], [1.8, 7.74, 31.32], [5.37, 8.14, 31.23], [3.77, 9.17, 30.74], [6.96, 9.16, 30.71]], "relaxed_positions_A": [[7.14, 3.74, 7.75], [1.78, 2.48, 8.65], [7.14, 1.02, 9.23], [1.78, 3.42, 10.66], [7.14, 9.53, 11.42], [1.78, 1.37, 12.16], [0.0, 3.75, 13.53], [1.79, 2.39, 14.28], [0.0, 1.02, 15.03], [1.79, 3.4, 16.41], [0.0, 0.0, 17.16], [1.79, 1.37, 17.91], [0.0, 3.75, 19.28], [1.79, 2.39, 20.03], [0.0, 1.02, 20.78], [1.79, 3.4, 22.15], [0.0, 0.0, 22.9], [1.79, 1.37, 23.65], [0.0, 3.73, 25.0], [1.79, 2.36, 25.76], [0.0, 1.01, 26.56], [1.79, 3.36, 27.86], [7.13, 0.12, 28.75], [1.79, 1.53, 29.47], [7.14, 8.51, 7.75], [1.78, 7.25, 8.65], [7.14, 5.79, 9.23], [1.78, 8.19, 10.66], [7.14, 4.76, 11.42], [1.78, 6.14, 12.16], [0.0, 8.52, 13.53], [1.79, 7.16, 14.28], [0.0, 5.79, 15.03], [1.79, 8.17, 16.41], [0.0, 4.77, 17.16], [1.79, 6.14, 17.91], [0.0, 8.52, 19.28], [1.79, 7.16, 20.03], [0.0, 5.79, 20.78], [1.79, 8.17, 22.15], [0.0, 4.77, 22.9], [1.79, 6.14, 23.65], [0.0, 8.54, 25.05], [1.79, 7.17, 25.8], [0.0, 5.81, 26.49], [1.79, 8.25, 28.06], [7.13, 4.77, 28.47], [1.79, 5.91, 29.32], [3.57, 3.74, 7.75], [5.36, 2.48, 8.65], [3.57, 1.02, 9.23], [5.36, 3.42, 10.66], [3.57, 9.53, 11.42], [5.36, 1.37, 12.16], [3.57, 3.75, 13.53], [5.36, 2.39, 14.28], [3.57, 1.02, 15.03], [5.36, 3.4, 16.41], [3.57, 0.0, 17.16], [5.36, 1.37, 17.91], [3.57, 3.75, 19.28], [5.36, 2.39, 20.03], [3.57, 1.02, 20.78], [5.36, 3.4, 22.15], [3.57, 0.0, 22.9], [5.36, 1.37, 23.65], [3.57, 3.73, 25.0], [5.36, 2.36, 25.75], [3.57, 1.01, 26.56], [5.36, 3.4, 27.83], [3.59, 0.12, 28.75], [5.36, 1.62, 29.44], [3.57, 8.51, 7.75], [5.36, 7.25, 8.65], [3.57, 5.79, 9.23], [5.36, 8.19, 10.66], [3.57, 4.76, 11.42], [5.36, 6.14, 12.16], [3.57, 8.52, 13.53], [5.36, 7.16, 14.28], [3.57, 5.79, 15.03], [5.36, 8.17, 16.41], [3.57, 4.77, 17.16], [5.36, 6.14, 17.91], [3.57, 8.52, 19.28], [5.36, 7.16, 20.03], [3.57, 5.79, 20.78], [5.36, 8.17, 22.15], [3.57, 4.77, 22.9], [5.36, 6.14, 23.65], [3.57, 8.54, 25.05], [5.36, 7.17, 25.78], [3.57, 5.81, 26.49], [5.36, 8.24, 27.99], [3.58, 4.77, 28.47], [5.36, 6.03, 29.32], [0.2, 4.47, 52.65], [3.38, 4.48, 52.66], [5.37, 3.02, 52.34], [1.8, 3.49, 52.37], [3.22, 2.0, 52.22], [0.37, 1.99, 52.22], [3.57, 5.53, 50.69], [0.01, 5.53, 50.69], [3.49, 0.94, 50.72], [0.09, 0.93, 50.71], [5.36, 4.15, 50.63], [1.79, 6.65, 50.69], [1.8, 0.09, 50.77], [5.37, 1.07, 51.15], [1.79, 3.93, 50.63], [5.36, 6.96, 50.82], [3.4, 2.02, 49.27], [3.86, 9.09, 49.33], [6.87, 9.09, 49.34], [0.18, 2.02, 49.26], [1.8, 8.03, 49.15], [5.37, 3.34, 48.7], [1.79, 3.21, 48.79], [5.37, 7.89, 49.24], [0.33, 4.35, 48.55], [6.79, 6.73, 48.62], [3.93, 6.73, 48.62], [3.25, 4.35, 48.55], [7.09, 0.68, 47.16], [3.64, 0.67, 47.16], [0.02, 5.66, 47.12], [3.57, 5.66, 47.12], [1.79, 9.11, 47.2], [5.36, 1.96, 47.1], [5.37, 4.81, 47.09], [1.8, 6.34, 47.12], [5.36, 8.72, 47.16], [1.79, 2.34, 47.17], [6.87, 6.78, 45.64], [0.3, 4.4, 45.64], [3.29, 4.4, 45.64], [3.86, 6.79, 45.64], [5.36, 3.2, 45.36], [1.79, 7.98, 45.36], [5.36, 7.98, 45.36], [1.79, 3.2, 45.36], [3.87, 9.17, 45.08], [3.29, 2.01, 45.08], [0.29, 2.02, 45.08], [6.87, 9.17, 45.08], [3.58, 5.59, 43.59], [0.01, 5.59, 43.59], [3.58, 0.82, 43.58], [0.01, 0.82, 43.58], [5.36, 4.4, 43.59], [1.79, 6.78, 43.58], [1.79, 0.07, 43.58], [5.36, 1.57, 43.59], [1.79, 3.96, 43.59], [5.36, 7.22, 43.58], [3.29, 2.01, 42.09], [3.87, 9.17, 42.09], [6.87, 9.17, 42.09], [0.29, 2.02, 42.09], [1.79, 7.97, 41.81], [5.36, 3.21, 41.81], [1.79, 3.21, 41.81], [5.37, 7.98, 41.81], [0.29, 4.4, 41.53], [6.87, 6.78, 41.53], [3.86, 6.79, 41.53], [3.3, 4.4, 41.53], [0.01, 0.82, 40.04], [3.58, 0.82, 40.04], [0.01, 5.59, 40.03], [3.58, 5.59, 40.03], [1.79, 9.17, 40.04], [5.36, 2.01, 40.03], [5.36, 4.84, 40.03], [1.79, 6.35, 40.04], [5.37, 8.73, 40.04], [1.79, 2.45, 40.03], [6.87, 6.78, 38.54], [0.3, 4.4, 38.54], [3.29, 4.4, 38.54], [3.86, 6.79, 38.54], [5.36, 3.2, 38.26], [1.79, 7.98, 38.26], [5.36, 7.98, 38.26], [1.79, 3.2, 38.26], [3.87, 9.17, 37.98], [3.29, 2.01, 37.98], [0.29, 2.02, 37.98], [6.87, 9.17, 37.98], [3.51, 5.46, 36.5], [0.07, 5.45, 36.5], [3.59, 0.88, 36.51], [-0.0, 0.88, 36.51], [5.36, 4.38, 36.49], [1.79, 6.74, 36.55], [1.79, 0.01, 36.53], [5.36, 1.61, 36.49], [1.79, 3.96, 36.49], [5.36, 7.17, 36.45], [3.21, 1.94, 35.0], [3.91, 9.15, 35.02], [6.81, 9.15, 35.03], [0.38, 1.93, 35.0], [1.79, 8.09, 34.93], [5.36, 3.25, 34.58], [1.79, 3.13, 34.43], [5.36, 7.99, 34.8], [0.24, 4.3, 34.44], [7.02, 6.79, 34.48], [3.71, 6.79, 34.48], [3.34, 4.3, 34.44], [-0.0, 0.77, 33.01], [3.59, 0.77, 33.0], [7.08, 5.67, 33.05], [3.64, 5.67, 33.05], [1.79, 8.97, 33.02], [5.36, 1.87, 33.04], [5.36, 4.85, 32.94], [1.79, 5.74, 32.61], [5.37, 8.76, 32.91], [1.79, 2.21, 32.84], [6.85, 6.88, 31.7], [3.88, 6.88, 31.7], [1.79, 7.74, 31.32], [5.37, 8.16, 31.17], [3.74, 9.2, 30.8], [6.98, 9.19, 30.79]], "largest_force_eV_per_A": 0.046}, "notes_on_the_results": {"warnings": ["Alone, the slab of FeSe₂ has states deep in its gap, as a face that isn't fully reconstructed does. Its bare levels, the dipole and the work may therefore be far from a real surface's, and so may the line-up where the crystals hardly bond.", "Lu₂Ti₂O₇'s bare levels, and so the dipole, are those of its partly filled plane, and may be far from a real surface's. So may the line-up, where the crystals hardly bond.", "The comparison with measurements had no search of the whole zone, and took every spin–orbit shift from r²SCAN, so it doesn't test how the edges of FeSe₂ are found here."]}, "run_times": ["structure search with the learned potential PET-MAD and D3 (228 atoms): 544 s on 16 vCPUs (Intel Xeon).", "r²SCAN+rVV10 potentials and edges of a bulk crystal in our DFT code (6 atoms): 6 s on 16 vCPUs (AMD EPYC).", "HSE06 band edges of a bulk crystal in our DFT code (6 atoms): 12 s on 16 vCPUs (AMD EPYC).", "r²SCAN+rVV10 potentials and edges of a bulk crystal in our DFT code (22 atoms): 30 s on 16 vCPUs (AMD EPYC).", "HSE06 band edges of a bulk crystal in our DFT code (22 atoms): 35 s on 60 vCPUs (AMD EPYC).", "r²SCAN+rVV10 relaxation of a slab in our DFT code, 4 runs (132 to 228 atoms): 804 to 7,401 s each on 16 vCPUs (AMD EPYC, Intel Xeon).", "r²SCAN+rVV10 single point of a slab in our DFT code, 2 runs (132 to 228 atoms): 182 to 4,493 s each on 16 vCPUs (AMD EPYC).", "r²SCAN+rVV10 relaxation of a slab in our DFT code (96 atoms): 94 s on 16 vCPUs (AMD EPYC).", "r²SCAN+rVV10 single point of a slab in our DFT code (96 atoms): 58 s on 16 vCPUs (Intel Xeon).", "HSE06 band edges of FeSe₂, at listed points and over the zone, in our DFT code (6 atoms): 11 s on 16 vCPUs (AMD EPYC).", "HSE06 band edges of Lu₂Ti₂O₇, at listed points and over the zone, in our DFT code (22 atoms): 25 s on 16 vCPUs (AMD EPYC)."]}